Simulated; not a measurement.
{"reaction": "TaHCp2 + N2H4 → TaH(NH2)2Cp2", "what": "Oxidative addition in the gas: the metal inserts into the N–NH2 bond of N2H4.", "abbreviations": {"Cp": "cyclopentadienyl, C5H5"}, "about": "One reaction of two uncharged molecules in the gas. The first is a precursor for atomic layer or chemical vapour deposition, a fragment of one or the product of its earlier exchanges, and the other a co-reactant, etchant, by-product or radical that it may meet. Such reactions run where doses overlap, and are only analogues of those on a surface. The reaction was listed by rule, so the same pair may react faster in another way, and its molecules may never have been made. Each is taken as a monomer, though some, such as BH3 and many of Al's, dimerise. Formulas show which atoms are joined, and no multiple bonds.", "method": {"program": "PySCF 2.15.1, in Gaussian basis sets with density fitting. Elements beyond Kr have scalar-relativistic core potentials, and lighter ones no relativity.", "search": "The learned potential OrbMol-v2 searched each molecule's shapes, conformers and spins. It sought the path from random guesses with the bonds half made, and by drawing the free molecules together, and followed each saddle down on both sides. Isomers of one complex are taken to interconvert freely.", "structures": "The lowest few forms of each molecule and the lowest path's saddles were relaxed in ωB97X-D3(BJ), in def2-TZVP with def2-SVP on C and H. So were that path's intermediates, and the reactants' complex and the deepest one where the potential binds them by over 34 kJ/mol, in one whole spin. That functional also gave the harmonic vibrations (by finite differences), the dipoles, the Mayer bond orders and the Hirshfeld charges, whose free atoms are spherical, spin-restricted Hartree–Fock ones.", "energies": "Single points on those structures in def2-TZVPD, with no counterpoise correction. ωB97M-V is the main method, and each molecule has the spin that is lowest in it. Open shells are unrestricted, and so is a singlet saddle, pair's complex or molecule with a partly filled d shell, where ωB97X-D3(BJ) finds that lower. Those states were tested for stability only in that functional, from which the others start. The d⁰ molecules of Cr, Ru and Os were tested too, unless a doubt says otherwise, but are taken as open shells only where all four functionals prefer that by 8 kJ/mol or more, since exact exchange favours it. Other singlet molecules are restricted and untested. r²SCAN has no exact exchange, and usually puts barriers too low. Spin–orbit coupling is left out, but for the levels of free O, OH and halogen atoms, which are from separate first-order PBE0 runs in our DFT code.", "thermal_terms": "Ideal gases at 1 bar, of rigid rotors with unscaled harmonic vibrations, each in one conformer. The entropy of modes under about 100 cm⁻¹ is damped by Grimme's formula. All the methods share these terms.", "rates": "Transition-state theory from the free reactants over each saddle, with Eckart's tunnelling. That is in series with their meeting, as hard spheres 5 Å across, and with the products' parting, by detailed balance with such a meeting (or for a single product, with its falling apart at kT/h). They're forward rates, in the limit of high pressure, with any complex in a steady state. An error of 10 kJ/mol changes one eightfold at 300 °C. The shared entropies' error can be tenfold too, and isn't in the spread."}, "known_errors": ["Against measurements on small molecules, ωB97M-V missed three of our five marks. Its reaction enthalpies are off by 7 kJ/mol on average (8%) in 27 cases with no transition metal, which passed, and by 20 (24%) in 14 with one, which missed. Its 16 rates of abstraction are off threefold on average, which passed. Its 12 other rates are off twentyfold, and their changes between like cases by 106%, which missed. The worst are its only two of transition metals: Ti(NMe2)4 with NH3 is ten million times too slow, for no known reason, and Fe(CO)4 with H2, which changes spin, 20,000 times too fast. Its 20 activation energies are off by 7 kJ/mol (42%), which missed. In that order CCSD(T), which lacks that Ti case, is off by 6%, 16%, elevenfold, eightfold and 21%. Four more cases have no calculated rate. Nearly all the rates are of silanes and germanes, and none is of Mo, W, Ru, Rh or Ir, nor of an exchange between centres, a silylation, an addition to an oxo or a transfer of O.", "In 47 random cases with a rate, most of them small, a separate search from other random starts gave one over ten times higher in 1 (2%), by 300,000 times, and over ten times lower in 2.", "DFT refines only the potential's lowest saddle for a stage, unless that fails. "], "molecules": {"TaHCp2": {"spin": "triplet", "other_spins_over_it_kJ_mol": {"singlet, as one determinant that mixes spins (⟨S²⟩ is 1.00 in ωB97M-V), so the pure spin's gap can be twice this": {"ωB97M-V": 24.5, "PW6B95-D3(BJ)": 23.0, "PBE0-D3(BJ)": 22.8, "r²SCAN-D4": 19.1}}, "charges_e": ["Ta +0.24"], "dipole_D": 1.9, "symmetry_number": 2}, "N2H4": {"spin": "singlet", "reacting_bonds": ["N–N 1.42 Å, order 1.08"], "charges_e": ["N -0.23"], "dipole_D": 2.04, "symmetry_number": 2}, "TaH(NH2)2Cp2": {"spin": "singlet", "reacting_bonds": ["Ta–N 2.15 Å, order 0.95", "Ta–N 2.05 Å, order 1.23"], "charges_e": ["Ta +0.50"], "dipole_D": 1.44, "symmetry_number": 1}}, "the_parted_bond_in_the_product": "N–N 2.61 Å, order 0.00", "reaction_enthalpy_at_298_K_kJ_mol": {"ωB97M-V": -251.2, "PW6B95-D3(BJ)": -262.3, "PBE0-D3(BJ)": -240.6, "r²SCAN-D4": -265.6, "range": "25.0 kJ/mol, 10% of their mean size", "signs": "agree"}, "of_which_zero_point_kJ_mol": 7.0, "reaction_entropy_at_298_K_J_mol_K": -182.0, "ωB97M-V_reaction_free_energy_at_1_bar_kJ_mol": {"100 °C": -183.4, "200 °C": -165.8, "300 °C": -148.5, "400 °C": -131.5}, "paths": [{"whole_spin": "singlet", "tries": 312, "path": "None was found, which doesn't show that the reaction is slow."}, {"whole_spin": "triplet", "tries": 288, "path": "The lowest found. A lower one may exist.", "stages": [{"saddle_between": "the reactants' complex and an intermediate with both the old and the new bonds, by descents on the potential, whose saddle is like this one", "imaginary_mode_cm-1": "232i", "enthalpy_over_the_free_reactants_at_298_K_kJ_mol": {"ωB97M-V": 91.6, "PW6B95-D3(BJ)": 91.0, "PBE0-D3(BJ)": 83.7, "r²SCAN-D4": 74.4, "range": "17.2 kJ/mol, 20% of their mean size", "signs": "agree"}, "of_which_zero_point_kJ_mol": -0.1, "entropy_at_298_K_J_mol_K": -156.1, "parting": ["N–N 1.44 Å, order 0.97"], "forming": ["Ta–N 2.58 Å, order 0.16", "Ta–N 2.23 Å, order 0.49"], "charge_on_the_first_reactants_atoms_e": -0.28, "spin_on_them": 1.88, "structure_Å": "Ta 0.00 0.00 0.00; C 2.16 -0.20 -1.00; H 2.42 -1.01 -1.68; C 2.28 -0.23 0.42; H 2.63 -1.07 1.02; C 1.87 1.04 0.94; H 1.88 1.35 1.98; C 1.47 1.85 -0.17; H 1.11 2.88 -0.13; C 1.65 1.07 -1.36; H 1.43 1.41 -2.37; C -1.60 1.12 1.42; H -1.20 2.13 1.28; C -1.11 0.14 2.35; H -0.24 0.25 2.99; C -2.12 -0.84 2.50; H -2.09 -1.68 3.20; C -3.20 -0.51 1.65; H -4.14 -1.06 1.55; C -2.88 0.69 0.97; H -3.51 1.21 0.25; H -0.77 0.57 -1.50; N -0.41 -2.47 0.63; H -0.24 -3.41 0.29; H -0.85 -2.50 1.54; N -1.33 -1.77 -0.24; H -1.37 -2.20 -1.16; H -2.26 -1.71 0.18"}, {"saddle_between": "an intermediate with both the old and the new bonds and the product, by descents in DFT", "imaginary_mode_cm-1": "2335i", "enthalpy_over_the_free_reactants_at_298_K_kJ_mol": {"ωB97M-V": 159.3, "PW6B95-D3(BJ)": 146.2, "PBE0-D3(BJ)": 142.0, "r²SCAN-D4": 107.7, "range": "51.6 kJ/mol, 37% of their mean size", "signs": "agree"}, "of_which_zero_point_kJ_mol": -10.4, "entropy_at_298_K_J_mol_K": -158.8, "parting": ["N–N 1.72 Å, order 0.58"], "forming": ["Ta–N 2.23 Å, order 0.60", "Ta–N 2.16 Å, order 0.68"], "charge_on_the_first_reactants_atoms_e": -0.2, "spin_on_them": 1.52, "structure_Å": "Ta 0.00 0.00 0.00; C 1.95 -0.76 1.05; H 1.88 -1.46 1.88; C 2.02 -1.09 -0.34; H 2.06 -2.10 -0.76; C 2.10 0.13 -1.07; H 2.17 0.23 -2.16; C 2.12 1.20 -0.14; H 2.16 2.26 -0.39; C 2.02 0.66 1.16; H 1.98 1.23 2.09; C -2.91 -0.55 1.61; H -3.85 -0.97 1.26; C -2.15 -1.02 2.72; H -2.38 -1.90 3.31; C -1.06 -0.17 2.90; H -0.29 -0.27 3.67; C -1.09 0.85 1.89; H -0.62 1.83 1.98; C -2.26 0.59 1.08; H -2.68 1.29 0.35; H -0.36 1.58 -0.77; N -1.21 -0.97 -1.60; H -0.87 -1.43 -2.44; H -2.22 -0.87 -1.64; N -1.05 -1.88 -0.15; H -1.95 -1.96 0.34; H -0.69 -2.77 -0.46"}], "lowest_complexes_found": [{"what": "the reactants' complex", "enthalpy_over_the_free_reactants_at_298_K_kJ_mol": {"ωB97M-V": -19.8, "PW6B95-D3(BJ)": -20.3, "PBE0-D3(BJ)": -19.3, "r²SCAN-D4": -18.3, "range": "2.0 kJ/mol, 10% of their mean size", "signs": "agree"}, "entropy_at_298_K_J_mol_K": -130.6, "parting": ["N–N 1.43 Å, order 1.11"], "forming": ["Ta–N 3.80 Å, order 0.04", "Ta–N 3.97 Å, order 0.00"], "charge_on_the_first_reactants_atoms_e": 0.04, "spin_on_them": 1.96}, {"what": "an intermediate with both the old and the new bonds", "enthalpy_over_the_free_reactants_at_298_K_kJ_mol": {"ωB97M-V": 74.1, "PW6B95-D3(BJ)": 71.7, "PBE0-D3(BJ)": 67.2, "r²SCAN-D4": 57.6, "range": "16.5 kJ/mol, 24% of their mean size", "signs": "agree"}, "entropy_at_298_K_J_mol_K": -160.8, "parting": ["N–N 1.44 Å, order 0.96"], "forming": ["Ta–N 2.30 Å, order 0.38", "Ta–N 2.22 Å, order 0.47"], "charge_on_the_first_reactants_atoms_e": -0.33, "spin_on_them": 1.95}]}], "rates": {"whole_spin": "triplet", "caution": "The singlet path has no rate, and may lie lower, so the real rate may be far higher than the one given.", "°C": [100, 200, 300, 400], "log10_rate_constant_cm3_per_molecule_and_s": {"ωB97M-V": [-33.2, -30.5, -28.0, -26.0], "PW6B95-D3(BJ)": [-31.6, -29.1, -26.8, -25.0], "PBE0-D3(BJ)": [-31.1, -28.7, -26.5, -24.7], "r²SCAN-D4": [-26.9, -25.0, -23.4, -22.0], "range": [6.3, 5.5, 4.6, 4.0]}, "ωB97M-V_log10_chance_per_collision": [-23.8, -21.2, -18.7, -16.7], "ωB97M-V_limited_at_300_°C_by": "a saddle", "ωB97M-V_tunnelling_factor_at_the_highest_saddle": [6500.0, 39.0, 7.2, 3.6]}, "doubts": ["A single product has to lose its energy in collisions, so at a reactor's low pressure the rate can be far lower, or the product may fall apart in another way.", "The singlet path has no rate, and may lie lower, so the real rate may be far higher than the one given.", "An open 5d shell has strong spin–orbit coupling, which is left out, and can move these energies by tens of kJ/mol.", "Some of these results are doubtful; see the notes after them."], "notes_on_the_results": {"doubts": ["The rate is the triplet path's, which the products in their lowest spins can reach only by a change of spin. That crossing wasn't calculated, and can make it far slower, unless they can first form in that spin at little cost."]}, "run_times": ["search over shapes, conformers and spins, with the learned potential OrbMol-v2, 2 runs (6 to 22 atoms): 16 to 265 s each on 4 vCPUs (AMD EPYC).", "ωB97X-D3(BJ) relaxations and vibrations, and single points in four functionals, in PySCF (22 atoms): 4,456 s on 8 vCPUs (AMD EPYC).", "ωB97X-D3(BJ) relaxations and vibrations, and single points in four functionals, in PySCF (6 atoms): 35 s on 4 vCPUs (AMD EPYC).", "search over shapes, conformers and spins, with the learned potential OrbMol-v2 (28 atoms): 304 s on 16 vCPUs (AMD EPYC).", "ωB97X-D3(BJ) relaxations and vibrations, and single points in four functionals, in PySCF (28 atoms): 3,911 s on 16 vCPUs (AMD EPYC).", "search for a reaction's path, with the learned potential OrbMol-v2, 4 runs (28 atoms): 1,552 to 2,786 s each on 16 vCPUs (AMD EPYC, Intel Xeon).", "ωB97X-D3(BJ) saddle search and vibrations, and single points in four functionals, in PySCF, 2 runs (28 atoms): 4,976 to 11,088 s each on 16 vCPUs (AMD EPYC, Intel Xeon).", "ωB97X-D3(BJ) relaxation of a complex, its vibrations, and single points in four functionals, in PySCF, 2 runs (28 atoms): 3,899 to 4,074 s each on 16 vCPUs (AMD EPYC)."]}